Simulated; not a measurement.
{"series": "Selective deposition: Mo(CO)₆ [hexacarbonylmolybdenum] on a layer of each inhibitor on bare TiN(100)", "what_changes": "the inhibitor", "about": "These values are gathered from the members' own records, and the series may have further members that aren't given here. A pair of members is compared in the methods that have both. The methods disagree on it if two put it in opposite orders, each by more than any stated margin, and it's otherwise too close to tell if one is within that margin. Signs are counted likewise. A percentage is null where the mean size is within the margin. Agreement between methods doesn't show that they're right.", "quantities": [{"quantity": "the whole precursor's adsorption energy on the full layer, in eV", "methods_and_checks": ["Plane-wave PAW DFT on slabs in the DFT code. Learned potentials proposed the structures, r²SCAN+rVV10 converged them, and any other method is a single point on those. Energies have no zero-point terms. Each member has the fastest of its searched reactions, by transition-state theory at 250 °C and 10 Pa, so the sort can change along the series. A product can fall back until its by-product leaves, or until a further step uses it up, which is assumed to take a second. An H atom that splits off an arriving molecule on a metal is assumed not to return. The layer is one packing in a small periodic cell, on an ideal slab, and a missing molecule repeats in every cell. A real layer has a range of gaps, and boundaries and dirt, and can spread aside to make room. A co-reactant can also change it, as by hydrolysing a silane's remaining ligands. So these numbers don't say whether a real film grows. No barrier in a layer has been checked against a measurement. Forty cases on layers were searched again, from another seed and with twice the effort. In r²SCAN+rVV10, 76 bound states moved by 0.06 eV on average (5% of the binding), and three were lower by 0.2 to 0.9 eV. 126 reactions' tops moved by 0.15 eV (13% of their mean distance from the gas's level): 12 were lower by 0.2 to 1.3 eV, and 14 higher by 0.2 to 1.0. So the fastest rate at 250 °C moved over a hundredfold on 17 of 75 faces. Both searches share their potentials and their rules for sites, and can miss the same path. These are calculated steps on ideal slabs, and no forecast of whether or where a film grows, even where the methods agree. A rule that we built on such steps called 22 of 50 published cases of selective deposition rightly (44%), where always saying “no selectivity” gets 25."], "members": [{"member": "EtI [iodoethane]", "r²SCAN+rVV10": -1.4, "rev-vdW-DF2": -1.05, "optB88-vdW": -1.34}, {"member": "EtOH [ethanol]", "r²SCAN+rVV10": -0.35, "rev-vdW-DF2": -0.27, "optB88-vdW": -0.44}, {"member": "EtSH [ethanethiol]", "r²SCAN+rVV10": -0.41, "rev-vdW-DF2": -0.31, "optB88-vdW": -0.52}, {"member": "Et₂S [diethyl sulfide]", "r²SCAN+rVV10": -0.93, "rev-vdW-DF2": -0.84, "optB88-vdW": -1.12}, {"member": "HCOOH [formic acid]", "r²SCAN+rVV10": -0.36, "rev-vdW-DF2": -0.24}, {"member": "Hacac [acetylacetone (enol)]", "optB88-vdW": -0.5}, {"member": "Hhfac [hexafluoroacetylacetone (enol)]", "rev-vdW-DF2": -0.33, "optB88-vdW": -0.54}, {"member": "IMe [1,3-dimethylimidazol-2-ylidene]", "note": "It's held by a transfer of charge, with no bond, and so this depends on its coverage.", "r²SCAN+rVV10": -0.85, "rev-vdW-DF2": -0.72, "optB88-vdW": -1.01}, {"member": "MeSH [methanethiol]", "rev-vdW-DF2": -0.33, "optB88-vdW": -0.51}, {"member": "MeSO₃H [methanesulfonic acid]", "r²SCAN+rVV10": -0.36, "rev-vdW-DF2": -0.29, "optB88-vdW": -0.47}, {"member": "OctPO₃H₂ [octylphosphonic acid]", "r²SCAN+rVV10": -0.55, "optB88-vdW": -0.57}, {"member": "PhNMe₂ [N,N-dimethylaniline]", "r²SCAN+rVV10": -0.51, "rev-vdW-DF2": -0.4, "optB88-vdW": -0.6}, {"member": "Si(nBu)(OH)₃ [butyltrihydroxysilane]", "rev-vdW-DF2": -0.26, "optB88-vdW": -0.43}, {"member": "Si(nPr)Cl₃ [trichloro(propyl)silane]", "r²SCAN+rVV10": -1.11, "rev-vdW-DF2": -0.83, "optB88-vdW": -1.14}, {"member": "SiMe₂(NMe₂)₂ [bis(dimethylamino)dimethylsilane]", "r²SCAN+rVV10": -0.76, "rev-vdW-DF2": -0.43, "optB88-vdW": -0.76}, {"member": "SiMe₂(nOct)(NMe₂) [(dimethylamino)dimethyl(octyl)silane]", "r²SCAN+rVV10": -1.2, "rev-vdW-DF2": -0.72, "optB88-vdW": -1.01}, {"member": "benzaldehyde", "r²SCAN+rVV10": -0.77, "rev-vdW-DF2": -0.59, "optB88-vdW": -0.86}, {"member": "pyrrole", "r²SCAN+rVV10": -0.67, "rev-vdW-DF2": -0.33, "optB88-vdW": -0.71}, {"member": "tBuCOOH [pivalic acid]", "rev-vdW-DF2": -0.33, "optB88-vdW": -0.53}, {"member": "thiophene", "r²SCAN+rVV10": -0.62, "rev-vdW-DF2": -0.38, "optB88-vdW": -0.67}, {"member": "triazole [1,2,4-triazole]", "r²SCAN+rVV10": -0.67, "rev-vdW-DF2": -0.54, "optB88-vdW": -0.74}]}, {"quantity": "the energy of the fastest reaction's top on the full layer, from the reactants, in eV"}, {"quantity": "the whole precursor's adsorption energy on the layer with one molecule missing, in eV", "methods_and_checks": ["Plane-wave PAW DFT on slabs in the DFT code. Learned potentials proposed the structures, r²SCAN+rVV10 converged them, and any other method is a single point on those. Energies have no zero-point terms. Each member has the fastest of its searched reactions, by transition-state theory at 250 °C and 10 Pa, so the sort can change along the series. A product can fall back until its by-product leaves, or until a further step uses it up, which is assumed to take a second. An H atom that splits off an arriving molecule on a metal is assumed not to return. The layer is one packing in a small periodic cell, on an ideal slab, and a missing molecule repeats in every cell. A real layer has a range of gaps, and boundaries and dirt, and can spread aside to make room. A co-reactant can also change it, as by hydrolysing a silane's remaining ligands. So these numbers don't say whether a real film grows. No barrier in a layer has been checked against a measurement. Forty cases on layers were searched again, from another seed and with twice the effort. In r²SCAN+rVV10, 76 bound states moved by 0.06 eV on average (5% of the binding), and three were lower by 0.2 to 0.9 eV. 126 reactions' tops moved by 0.15 eV (13% of their mean distance from the gas's level): 12 were lower by 0.2 to 1.3 eV, and 14 higher by 0.2 to 1.0. So the fastest rate at 250 °C moved over a hundredfold on 17 of 75 faces. Both searches share their potentials and their rules for sites, and can miss the same path. These are calculated steps on ideal slabs, and no forecast of whether or where a film grows, even where the methods agree. A rule that we built on such steps called 22 of 50 published cases of selective deposition rightly (44%), where always saying “no selectivity” gets 25."], "members": [{"member": "EtI [iodoethane]", "r²SCAN+rVV10": -1.47, "rev-vdW-DF2": -0.97, "optB88-vdW": -1.26}, {"member": "EtOH [ethanol]", "r²SCAN+rVV10": -0.57, "rev-vdW-DF2": -0.45, "optB88-vdW": -0.71}, {"member": "EtSH [ethanethiol]", "r²SCAN+rVV10": -0.72, "rev-vdW-DF2": -0.41, "optB88-vdW": -0.76}, {"member": "Et₂S [diethyl sulfide]", "r²SCAN+rVV10": -1.23, "rev-vdW-DF2": -0.78, "optB88-vdW": -1.05}, {"member": "HCOOH [formic acid]", "r²SCAN+rVV10": -0.93, "rev-vdW-DF2": -0.71, "optB88-vdW": -0.98}, {"member": "Hacac [acetylacetone (enol)]", "r²SCAN+rVV10": -0.43, "rev-vdW-DF2": -0.25, "optB88-vdW": -0.53}, {"member": "Hhfac [hexafluoroacetylacetone (enol)]", "r²SCAN+rVV10": -0.8, "rev-vdW-DF2": -0.11}, {"member": "IMe [1,3-dimethylimidazol-2-ylidene]", "r²SCAN+rVV10": -1.08, "rev-vdW-DF2": -0.74, "optB88-vdW": -1.09}, {"member": "MeSH [methanethiol]", "r²SCAN+rVV10": -0.38, "rev-vdW-DF2": -0.31, "optB88-vdW": -0.49}, {"member": "MeSO₃H [methanesulfonic acid]", "r²SCAN+rVV10": -0.85, "rev-vdW-DF2": -0.67, "optB88-vdW": -0.99}, {"member": "OctPO₃H₂ [octylphosphonic acid]", "r²SCAN+rVV10": -0.59, "rev-vdW-DF2": -0.44, "optB88-vdW": -0.7}, {"member": "PhNMe₂ [N,N-dimethylaniline]", "r²SCAN+rVV10": -1.69, "rev-vdW-DF2": -1.16, "optB88-vdW": -1.54}, {"member": "Si(nBu)(OH)₃ [butyltrihydroxysilane]", "rev-vdW-DF2": -0.51, "optB88-vdW": -0.8}, {"member": "Si(nPr)Cl₃ [trichloro(propyl)silane]", "r²SCAN+rVV10": -1.31, "rev-vdW-DF2": -1.0, "optB88-vdW": -1.34}, {"member": "SiMe₂(NMe₂)₂ [bis(dimethylamino)dimethylsilane]", "r²SCAN+rVV10": -1.81, "rev-vdW-DF2": -1.25, "optB88-vdW": -1.55}, {"member": "SiMe₂(nOct)(NMe₂) [(dimethylamino)dimethyl(octyl)silane]", "r²SCAN+rVV10": -1.83, "rev-vdW-DF2": -1.26, "optB88-vdW": -1.6}, {"member": "benzaldehyde", "r²SCAN+rVV10": -1.41, "rev-vdW-DF2": -0.93, "optB88-vdW": -1.26}, {"member": "pyrrole", "r²SCAN+rVV10": -1.18, "rev-vdW-DF2": -0.88, "optB88-vdW": -1.21}, {"member": "tBuCOOH [pivalic acid]", "rev-vdW-DF2": -0.3, "optB88-vdW": -0.55}, {"member": "thiophene", "r²SCAN+rVV10": -1.11, "rev-vdW-DF2": -0.77, "optB88-vdW": -1.14}, {"member": "triazole [1,2,4-triazole]", "r²SCAN+rVV10": -0.95, "rev-vdW-DF2": -0.66, "optB88-vdW": -0.98}]}, {"quantity": "the energy of the fastest reaction's top on the layer with one molecule missing, from the reactants, in eV"}]}